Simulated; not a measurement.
{"formula": "ScMnNiGe2", "space_group": "I-4m2", "property": "a calculation that gave no result", "of": {"calculation": "magnetocrystalline anisotropy", "settings": {"functional": "r2SCAN", "self-consistent": false}}, "method": {"name": "magnetocrystalline anisotropy, for the crystal as relaxed in r²SCAN", "program": "dft"}, "notes": ["The remaining notes are on the crystal's structure and ground state.", "r²SCAN can give a metal moments that are too large, or that the real one lacks, and can choose the wrong order."], "caution": "The crystal's structure or ground state is in some doubt; see the notes after the results.", "structure": {"cell": {"a": 3.861, "c": 10.58}, "sites": [["Sc", "2a", 0, 0, 0], ["Mn", "2c", 0, 0.5, 0.25], ["Ni", "2d", 0, 0.5, 0.75], ["Ge", "4e", 0, 0, 0.3867]], "relaxed_in": "r²SCAN", "starting_structure": "a guess, made by putting other elements into a known structure and scaling its cell"}, "ground_state": {"method": "r²SCAN", "program": "dft", "energy_above_hull_meV_per_atom": 53, "magnetic_order": "antiferromagnetic"}, "notes_on_the_results": {"notes": ["The anisotropy is not settled, since spin–orbit coupling cants the spins or mixes the levels too strongly for second variation to hold. Second variation gives K = 2.36 MJ/m³, which isn't given as a value. Spin–orbit coupling is added to the collinear state by second variation. In r²SCAN the spin moments within atomic spheres are Mn ±3.41; Ni ±0.18; Ge ±0.05 and 0.00 μB. The finest k-mesh has 1,152 points, with 174 empty bands and a smearing of 0.1 eV.", "The remaining notes are on the crystal's structure and ground state.", "A non-collinear magnetic order, of which none was calculated, is likely to be lower.", "In its magnetic order, a distortion strains the crystal by up to 0.5% and shifts atoms by up to 0.01 Å, which is averaged out in the structure that is given."]}, "run_times": {"this_calculation": ["r²SCAN single point with force-theorem magnetic anisotropy, 2 runs (20 atoms, 144 k-points, spin-polarised): 2.4 min and 15 min (1,152-point k-mesh for the non-self-consistent bands) on 16 vCPUs (AMD EPYC).", "pymatgen, Ewald sums of magnetic dipoles: 1 s on 4 vCPUs (AMD EPYC).", "Together these used 4.5 vCPU-hours."]}}